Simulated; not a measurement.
{"formula": "La8Sn3Te4S", "space_group": "R-3m", "property": "orbital make-up of the electronic states", "method": {"name": "r²SCAN+rVV10, with Löwdin's projections of the states", "program": "our DFT code", "known_error": "In our tests on 61 crystals, our DFT code and VASP agreed within 0.05 eV on a centre and 1 point on a share nine times in ten, but another choice of orbitals often changes a share by 10 to 60% of itself, and typically moves a centre by 0.1 eV, or by 0.3 for an early metal's d and 0.7 for a metal's p."}, "notes": ["Our DFT code projects the states on free atoms' orbitals, made orthogonal by Löwdin's method, and our own script averages over energy, so counts and shares are approximate.", "A shell's centre is the mean energy of the middle 80% of its filled states, over all its element's atoms, and its marks are the means around their 10% and 90% points. Its count includes its share of the bonds, so a formally empty shell has one too.", "Energies are from the Fermi level, and states are counted down to −12 eV, or −17 for La 5d, Sn 5s, Sn 5p, Te 5s, Te 5p and S 3p. A shell may have gaps between its marks, so its centre is a mean and needn't be a level. Weight in a distant band can pull a mark far out, and the centre too.", "Densities of states are of both spins, and are converged to about 5%, except beside narrow peaks and in dips. Those at the Fermi level are averaged over about 0.1 eV, so beside a steep edge they take in its tail.", "The rest of the states lies in shells that aren't named, such as most elements' outer s, or in no orbital, as between the atoms. Most metals' empty p shells aren't projected on, so their neighbours' counts and shares take in part of that weight.", "The d shell of La is wide enough to take in part of the neighbours' states, so its weight in the filled states and at the Fermi level can be too high.", "The f shell of La is empty in the free atom, so its count is mixed in from other states, and its weight in the filled states and at the Fermi level depends much on the projection.", "These states are calculated without spin–orbit coupling, which would split Sn 5p and Te 5p."], "values": {"filled_shells": {"La 5d": {"electrons_per_atom": 2.0, "centre_eV": -2.54, "lower_mark_eV": null, "upper_mark_eV": -0.6}, "La 4f": {"electrons_per_atom": 0.1, "centre_eV": -1.86, "lower_mark_eV": -4.5, "upper_mark_eV": -0.3}, "Sn 5s": {"electrons_per_atom": 1.3, "centre_eV": -6.84, "lower_mark_eV": -7.1, "upper_mark_eV": -6.0}, "Sn 5p": {"electrons_per_atom": 3.0, "centre_eV": -1.34, "lower_mark_eV": -2.2, "upper_mark_eV": -0.8}, "Te 5s": {"electrons_per_atom": 1.6, "centre_eV": -11.9, "lower_mark_eV": -12.0, "upper_mark_eV": -11.7}, "Te 5p": {"electrons_per_atom": 4.4, "centre_eV": -3.62, "lower_mark_eV": -4.3, "upper_mark_eV": -2.8}, "S 3p": {"electrons_per_atom": 4.7, "centre_eV": -4.23, "lower_mark_eV": -4.6, "upper_mark_eV": -3.5}}, "states_at_the_fermi_level_per_eV_per_atom": 0.34, "mean_states_per_eV_per_atom_in_ranges_from_the_fermi_level": {"−1.5 to 0 eV": 0.63, "−0.3 to 0 eV": 0.27, "0 to 0.3 eV": 0.42, "0 to 1.5 eV": 0.96}, "shares_at_the_fermi_level_percent": {"La 5d": 71, "La 4f": 11, "Sn 5p": 8, "Te 5p": 4, "S 3p": 1, "the rest": 5}, "states_at_the_fermi_level_per_eV_per_atom_of_its_element": {"La 5d": 0.48, "La 4f": 0.077, "Sn 5s": 0.001, "Sn 5p": 0.15, "Te 5s": 0.002, "Te 5p": 0.059, "S 3p": 0.034}}, "structure": {"cell": {"a": 9.103, "c": 22.468}, "sites": [["La", "6c", 0, 0, 0.2471], ["La", "18h", 0.1694, 0.8306, 0.0888], ["Sn", "9d", 0.5, 0, 0.5], ["Te", "3a", 0, 0, 0], ["Te", "9e", 0.5, 0, 0], ["S", "3b", 0, 0, 0.5]], "relaxed_in": "r²SCAN+rVV10", "starting_structure": "a guess, made by putting other elements into a known structure and scaling its cell"}, "ground_state": {"method": "r²SCAN+rVV10", "program": "our DFT code", "energy_above_hull_meV_per_atom": 28, "magnetic_order": "none"}, "notes_on_the_results": {"notes": ["Part of La 5d lies far down, among the s bands, which pull its lower mark down to −7.2 eV, so that isn't given as a value.", "Within 1.5 eV of the Fermi level the density of states, per eV and atom and averaged over about 0.1 eV, is highest (4.25) at the upper end of that range. Within 1.5 eV of the Fermi level it is lowest (0.12) at −0.55 eV."]}, "run_times": {"this_property": ["Our DFT code, r²SCAN+rVV10 single point with density of states (16 atoms, 5×5×5 k-mesh, 9×9×9 k-mesh for the density of states): 79 s on 16 vCPUs (Intel Xeon)."]}}